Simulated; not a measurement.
{"series": "Adsorption of the methylchlorosilanes on Si₀.₅Ge₀.₅(100)-(2×1), with one Cl on each dimer atom", "what_changes": "the number of Cl", "about": "These values are gathered from the members' own records, and the series may have further members that aren't given here. A pair of members is compared in the methods that have both. The methods disagree on it if two put it in opposite orders, each by more than any stated margin, and it's otherwise too close to tell if one is within that margin. Signs are counted likewise. A percentage is null where the mean size is within the margin. Agreement between methods doesn't show that they're right.", "quantities": [{"quantity": "adsorption energy, in eV", "methods_and_checks": ["Plane-wave PAW DFT, with one adsorbate in a periodic slab's cell. A learned potential proposed the poses, r²SCAN+rVV10 relaxed the best, and the other functionals took its lowest structure, which they relaxed again on metals and left as it was elsewhere, so another form may be lower in them. Each value is for the lowest structure found in which the adsorbate stays whole, counted from the clean slab and the free adsorbate, and is negative for binding. A member that reacted in every start, or in effect in its lowest structure, is missing. Reactions weren't searched for and no barrier was calculated, so a member with no remark on a lower product may be only metastable too. Members can also differ in their cell, as each one's coverage shows, and unlike surfaces in their slab's thickness and in how fully they're ended."], "members": [{"member": "SiMe4", "note": "0.8 per nm²; no bond to the surface; its class is unchecked against measurements", "r²SCAN+rVV10": -0.29, "rev-vdW-DF2": -0.26, "RPBE-D3": -0.29, "HSE06-D3": -0.33, "ωB97M-V": -0.32}, {"member": "SiMe3Cl", "note": "0.8 per nm²; no bond to the surface; its class is unchecked against measurements", "r²SCAN+rVV10": -0.31, "rev-vdW-DF2": -0.28, "RPBE-D3": -0.3, "HSE06-D3": -0.36, "ωB97M-V": -0.34}, {"member": "SiCl4", "note": "0.8 per nm²; no bond to the surface; its class is unchecked against measurements", "r²SCAN+rVV10": -0.29, "rev-vdW-DF2": -0.26, "RPBE-D3": -0.26, "HSE06-D3": -0.36, "ωB97M-V": -0.32}], "agreement": {"margin": 0.05, "all methods": {"on_each_member's_sign": {"agree": 3, "disagree": 0}, "on_each_pair's_order": {"agree": 0, "disagree": 0, "too_close_to_tell": 3}}, "rev-vdW-DF2 against r²SCAN+rVV10": {"on_each_member's_sign": {"agree": 3, "disagree": 0}, "on_each_pair's_order": {"agree": 0, "disagree": 0, "too_close_to_tell": 3}, "mean_difference": 0.03, "mean_absolute_difference_as_percent_of_the_mean_size": 10.1, "mean_absolute_difference_in_changes_between_members_as_percent_of_their_mean_size": null}, "RPBE-D3 against r²SCAN+rVV10": {"on_each_member's_sign": {"agree": 3, "disagree": 0}, "on_each_pair's_order": {"agree": 0, "disagree": 0, "too_close_to_tell": 3}, "mean_difference": 0.0133, "mean_absolute_difference_as_percent_of_the_mean_size": 4.5, "mean_absolute_difference_in_changes_between_members_as_percent_of_their_mean_size": null}, "HSE06-D3 against r²SCAN+rVV10": {"on_each_member's_sign": {"agree": 3, "disagree": 0}, "on_each_pair's_order": {"agree": 0, "disagree": 0, "too_close_to_tell": 3}, "mean_difference": -0.0533, "mean_absolute_difference_as_percent_of_the_mean_size": 18.0, "mean_absolute_difference_in_changes_between_members_as_percent_of_their_mean_size": null}, "ωB97M-V against r²SCAN+rVV10": {"on_each_member's_sign": {"agree": 3, "disagree": 0}, "on_each_pair's_order": {"agree": 0, "disagree": 0, "too_close_to_tell": 3}, "mean_difference": -0.03, "mean_absolute_difference_as_percent_of_the_mean_size": 10.1, "mean_absolute_difference_in_changes_between_members_as_percent_of_their_mean_size": null}}}]}